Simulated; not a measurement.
{"material": "amorphous Al₆₂Si₃₁Ta₇ oxide", "family": "silicate, aluminate and oxynitride glasses", "design": {"Al": 62, "Mg": 0, "Sr": 0, "La": 0, "Y": 0, "Sc": 0, "Ta": 7, "Ti": 0, "nitrogen": 0}, "nominal_atomic_percent": {"Al": 22.75, "Si": 11.38, "Ta": 2.57, "O": 63.3}, "method": "One small cell of this glass, which a learned potential quenched from the melt. r²SCAN in the DFT code relaxed the atoms without spin, in a cell whose volume the potential had set, and HSE06 was run on the result. A gap lies between a cell's highest filled and lowest empty levels at Γ, so tail and defect states count. The formation energy is from the elements' crystals and O₂ and N₂ molecules, with no correction. The quench is many orders of magnitude faster than any real melt's, and the glass has no hydrogen or pores, so a deposited film may be denser or lighter. This composition may crystallise or unmix when it is really melted.", "check_against_measurements": "None of these values has been checked against measurements.", "atoms_in_the_cell": {"Al": 18, "O": 50, "Si": 9, "Ta": 2}, "shows_crystalline_order": false, "formation_energy_ev_per_atom": -3.022, "r2scan_gap_ev": 4.348, "hse06_gap_ev": 5.46, "relaxation": {"converged": true, "steps": 6, "energy_change_ev": -0.088, "largest_force_left_ev_per_angstrom": 0.038}, "structure_from_the_learned_potential": {"cubic_cell_side_angstrom": 10.093, "positions_angstrom": {"Al": [[7.591, 4.485, 4.429], [5.851, 6.031, 2.345], [5.366, 9.937, 6.041], [3.465, 7.082, 9.147], [1.166, 1.637, 8.169], [3.382, 4.315, 7.373], [4.158, 7.415, 6.478], [6.393, 6.503, 9.74], [3.76, 7.992, 3.87], [4.682, 8.736, 1.044], [9.658, 0.07, 2.562], [7.476, 7.367, 6.43], [4.124, 4.262, 0.211], [8.822, 6.945, 3.344], [9.476, 9.031, 5.427], [1.475, 6.61, 4.997], [6.811, 1.16, 1.064], [1.106, 5.673, 0.291]], "O": [[8.391, 8.853, 9.585], [8.444, 0.497, 1.362], [4.92, 7.631, 2.542], [1.025, 8.286, 5.85], [3.951, 5.999, 7.696], [8.558, 8.9, 7.014], [9.107, 4.118, 7.325], [9.174, 3.778, 4.092], [1.894, 0.503, 7.038], [6.639, 3.455, 7.653], [3.268, 6.726, 5.063], [1.628, 3.415, 7.703], [3.848, 0.196, 1.553], [6.421, 2.053, 2.437], [9.605, 0.964, 8.309], [5.082, 7.666, 9.631], [6.113, 0.587, 4.68], [2.948, 8.209, 0.457], [7.447, 5.78, 3.201], [0.698, 7.16, 1.053], [3.054, 8.228, 7.704], [3.423, 3.091, 1.262], [0.465, 5.587, 8.815], [4.853, 5.015, 3.385], [2.231, 8.031, 3.065], [2.336, 4.313, 3.85], [3.971, 4.015, 5.828], [0.461, 4.462, 1.361], [6.575, 3.185, 4.769], [5.568, 5.226, 0.66], [7.413, 5.51, 5.95], [0.281, 6.151, 3.746], [7.231, 7.171, 1.015], [5.883, 8.106, 6.567], [0.645, 8.719, 8.411], [1.075, 9.802, 1.653], [9.659, 0.158, 4.273], [1.176, 5.472, 6.292], [1.899, 1.502, 9.749], [4.32, 3.394, 8.668], [4.259, 2.417, 3.846], [4.041, 9.027, 5.276], [1.067, 2.105, 2.628], [8.822, 8.444, 2.361], [8.436, 7.681, 4.929], [5.282, 1.082, 7.33], [2.887, 5.545, 10.044], [6.318, 9.512, 1.068], [6.222, 1.879, 9.706], [7.306, 6.062, 8.284]], "Si": [[9.284, 9.483, 8.416], [5.875, 2.001, 3.937], [7.826, 8.761, 1.029], [3.93, 3.987, 4.23], [1.712, 8.281, 1.548], [0.524, 4.689, 7.515], [5.633, 2.331, 8.295], [7.597, 4.691, 7.389], [1.715, 9.02, 7.215]], "Ta": [[0.637, 3.942, 3.116], [2.49, 1.47, 1.386]]}}, "structure_relaxed_by_dft": {"cubic_cell_side_angstrom": 10.093, "positions_angstrom": {"Al": [[7.617, 4.467, 4.421], [5.851, 6.038, 2.355], [5.35, 9.963, 6.007], [3.478, 7.081, 9.145], [1.168, 1.627, 8.154], [3.394, 4.317, 7.378], [4.141, 7.426, 6.462], [6.406, 6.504, 9.749], [3.732, 8.005, 3.862], [4.683, 8.731, 1.047], [9.673, 0.07, 2.56], [7.474, 7.375, 6.451], [4.129, 4.259, 0.226], [8.818, 6.947, 3.366], [9.46, 9.052, 5.425], [1.447, 6.612, 5.013], [6.818, 1.169, 1.075], [1.104, 5.677, 0.302]], "O": [[8.382, 8.833, 9.593], [8.446, 0.477, 1.35], [4.906, 7.627, 2.544], [0.996, 8.28, 5.859], [3.971, 6.002, 7.692], [8.555, 8.924, 7.027], [9.101, 4.105, 7.348], [9.194, 3.76, 4.073], [1.867, 0.492, 7.012], [6.622, 3.488, 7.68], [3.238, 6.735, 5.055], [1.608, 3.412, 7.717], [3.849, 0.188, 1.592], [6.45, 2.099, 2.432], [9.607, 0.971, 8.343], [5.097, 7.666, 9.619], [6.127, 0.568, 4.64], [2.963, 8.21, 0.452], [7.452, 5.78, 3.213], [0.703, 7.176, 1.034], [3.033, 8.212, 7.695], [3.421, 3.07, 1.254], [0.457, 5.593, 8.824], [4.855, 5.008, 3.392], [2.22, 8.068, 3.044], [2.344, 4.28, 3.839], [3.97, 4.022, 5.831], [0.449, 4.479, 1.378], [6.596, 3.176, 4.791], [5.579, 5.226, 0.662], [7.439, 5.506, 5.947], [0.27, 6.154, 3.757], [7.228, 7.172, 1.03], [5.873, 8.105, 6.556], [0.641, 8.723, 8.425], [1.07, 9.813, 1.593], [9.676, 0.157, 4.265], [1.15, 5.476, 6.304], [1.952, 1.456, 9.713], [4.306, 3.382, 8.676], [4.286, 2.411, 3.862], [4.022, 9.027, 5.289], [1.058, 2.078, 2.598], [8.82, 8.442, 2.375], [8.418, 7.699, 4.944], [5.284, 1.107, 7.301], [2.889, 5.544, 10.032], [6.316, 9.521, 1.092], [6.227, 1.866, 9.7], [7.316, 6.082, 8.273]], "Si": [[9.285, 9.484, 8.441], [5.899, 2.003, 3.933], [7.83, 8.775, 1.051], [3.936, 3.972, 4.23], [1.714, 8.299, 1.525], [0.515, 4.686, 7.529], [5.634, 2.331, 8.295], [7.596, 4.7, 7.385], [1.696, 9.01, 7.217]], "Ta": [[0.66, 3.897, 3.101], [2.498, 1.45, 1.358]]}}, "run_times": ["a learned potential's quench at 7 K/ps in LAMMPS, 4 melts to a run, 4 runs (398 to 403 atoms): 2,643 to 5,049 s each on 4 vCPUs (AMD EPYC, Intel Xeon).", "a learned potential's quench of 6 small cells in LAMMPS (79 atoms): 306 s on 4 vCPUs (AMD EPYC).", "r²SCAN relaxation, 6 runs (79 atoms): 18 to 48 s each on 16 vCPUs (AMD EPYC).", "r²SCAN single point, 6 runs (79 atoms): 6 to 20 s each on 16 vCPUs (AMD EPYC, Intel Xeon).", "HSE06 single point, 6 runs (79 atoms): 11 to 34 s each on 16 vCPUs (AMD EPYC, Intel Xeon)."]}